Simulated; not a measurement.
{"material": "Fm-3m TaN(100) on R-3m RbNdSe₂(0001)", "family": "metals on semiconductors and insulators", "design": {"substrate": "RbNdSe2", "film": "TaN Fm-3m", "fit": 1}, "method": "One abrupt interface between two stoichiometric slabs in vacuum, at 0 K, with the film strained to the substrate. Indices are on the axes of each space group's standard setting. Each crystal was relaxed beforehand in r²SCAN+rVV10 in VASP. The learned potential PET-MAD ranked its faces and endings, and with D3 chose the arrangement, and but for magnetic metals and some other magnets set the film's thinning and inner displacements and each slab's far face, which DFT holds as they are. r²SCAN+rVV10 in our DFT code (PAW, 480 eV, dipole correction) relaxed up to 6 Å on each side of the interface, and the same atoms of each slab alone, for up to three pairs of endings. The values are those of the pair with the highest work of separation less the cost of its two cuts, which is the potential's less what the bare slabs gain in DFT. Band edges are those of the unstrained bulk crystals in HSE06, plus any spin–orbit shift from r²SCAN in VASP, lined up by the atoms' potentials in each slab's middle, and followed to the interface along any field there.", "check_against_measurements": {"summary": "The barriers were compared with published measurements on 249 pairs, whatever face was measured and with a pair's two barriers related by its measured gap, and were 0.45 eV off for electrons and 0.53 for holes (root mean square), with the largest misses on wide gaps. Their differences between two substrates under one metal beat predicting none, though for electrons only narrowly without the gaps of over 5 eV, but those between two metals on one substrate didn't: they were 0.44 eV off against 0.38, though 70% of those measured at 0.2 eV or more had the right sign. The works were compared with those of 62 pairs, mostly from liquid drops on ceramics or glass and then raised by 28% (the median by which the solid metals' calculated surface energies exceed their liquids' measured surface tensions), and were 0.76 J/m² too high on average, most of all on nitrides, SiC and diamond, and their differences were worse than predicting none (1.04 against 0.54 J/m²). The dipole is unchecked. Where two metals' barriers were calculated to differ by 0.65 eV or more, the measured difference was typically a third of that, so a ranking of metals is the calculation's, and may not hold in real contacts. The 25 electron barriers that were calculated at 0.6 eV or less, with 1.5 eV or more for holes, were 0.5 eV too low on average. About a fifth of the library was added after this comparison: most of its magnets, ordered alloys and semimetals, every crystal of over 24 atoms, and those with Pr, Nd or a noble gas. Eleven electron barriers with those metals, seven of them Cr's, were then 0.77 eV off, or 0.43 without Cr on BN, which was 2.2 eV too low. Three more were stopped unfinished.", "properties": {"electron barrier": {"bar": "missed, with an error in a change of substrate of 0.63 eV, against a bar of 0.40 and 1.31 for predicting no change", "least_change_taken_as_resolved": "0.65 eV"}, "hole barrier": {"bar": "missed, with an error in a change of substrate of 0.80 eV, against a bar of 0.40 and 1.71 for predicting no change", "least_change_taken_as_resolved": "0.8 eV"}}, "failed": {"a barrier's change between two metals on one substrate": "an error of 0.44 eV, against a bar of 0.40 and 0.38 for predicting no change", "work of separation": "an error in a change of 1.04 J/m², against a bar of 0.45 and 0.54 for predicting no change"}}, "known_limit": "Against measurements of liquid metals on crystals with a gap, this method's works of separation did worse than predicting no change. They are those of ideal, clean faces, and can be many times the measured ones, above all on diamond, SiC and nitrides.", "warnings": ["The 4f electrons of Nd are held in the core, as for a trivalent atom, by pslibrary's PAW files with an added f projector that was set by agreement with VASP.", "In real RbNdSe₂, 4f levels can lie inside this gap, which may then be narrower, and neither code has them.", "Nothing tests how far the two crystals would react in time, or whether this interface could be grown. Other faces, endings or oxygen contents can give very different values."], "caution": "Some of these results are doubtful; see the notes after them.", "substrate": {"formula": "RbNdSe2", "space_group": "R-3m", "lattice_lengths_A": [4.344, 4.344, 23.773], "face": "(0001)", "cells_in_the_ending": 2, "outer_planes_before_relaxing": "Rb, Se₂ at 2.4 Å", "on_the_relaxed_bare_face": "each element's outermost atom lies at a depth of 0.0 Å for Rb, 2.0 Å for Se and 3.6 Å for Nd", "hse06_gap_eV": 2.51, "r2scan_rvv10_gap_without_spin_orbit_coupling_eV": 2.18, "spin_orbit_coupling_included": true, "bare_ionisation_energy_eV": 2.2, "bare_electron_affinity_eV": -0.31}, "film": {"formula": "TaN", "space_group": "Fm-3m", "lattice_lengths_A": [4.389, 4.389, 4.389], "face": "(100)", "cells_in_the_ending": 1, "outer_planes_before_relaxing": "TaN, TaN at 2.2 Å", "on_the_relaxed_bare_face": "each element's outermost atom lies at a depth of 0.0 Å for N and 0.6 Å for Ta", "note": "The lattice lengths are the unstrained crystal's, and the bare levels the strained film's.", "bare_work_function_eV": 3.06}, "fit": "10 cells of TaN(100) on 6 of RbNdSe₂(0001), with [001] along [1-210], in 98.0 Å² and 192 atoms; the film is strained by +2.9% and −1.0% in the plane and −0.1% along its normal", "values": {"electron_barrier_eV": 2.39, "hole_barrier_eV": 0.12, "work_of_separation_J_per_m2": 0.24, "shortest_distance_across_A": 3.1, "interface_dipole_eV": 0.98}, "standard_errors": {"electron_barrier_eV": 0.2, "hole_barrier_eV": 0.2, "interface_dipole_eV": 0.2}, "definitions": {"electron_barrier_eV": "The substrate's conduction edge less the Fermi level.", "hole_barrier_eV": "The Fermi level less the substrate's valence edge.", "work_of_separation_J_per_m2": "The energy to part the interface into two relaxed slabs, with the film still strained.", "shortest_distance_across_A": "The shortest distance between an atom of the substrate and one of the film.", "interface_dipole_eV": "How far joining raises the film's levels against the substrate's, from where a common vacuum level puts them.", "standard_errors": "Rough allowances for tied endings, a field in a slab, charge in r²SCAN's bands or a semimetal's gap on the k-mesh. They aren't statistical, and leave out the method's own error."}, "search": ["the learned potential PET-MAD, with D3's dispersion, relaxed 32 placings, and has a work of separation of 0.20 J/m² for this one", "RbNdSe₂(0001) is made neutral by a partly filled outer plane, and ends, before relaxing and in 2 cells of its face, in Rb, Se₂ at 2.4 Å", "TaN ends, before relaxing and in one cell of its face, in TaN, TaN at 2.2 Å", "the potential has no spin, and was given La in place of Nd"], "other_endings": [], "bonding": "shortest distance across 3.10 Å (N–Rb, the film's atom first); contacts within 1.17 times their covalent radii and 0.7 Å of both atoms' shortest: N–Rb 3.1 per nm² at 3.10–3.38 Å, Ta–Rb 5.1 per nm² at 3.58–3.91 Å", "structure": {"cell_A": [[-8.688, 0.0, 0.0], [-2.172, -11.286, 0.0], [0.0, 0.0, 51.2]], "symbols": "Rb Se Se Nd Nd Se Se Rb Rb Se Se Nd Nd Se Se Rb Rb Se Se Nd Nd Se Se Rb Rb Se Se Nd Nd Se Se Rb Rb Se Se Nd Nd Se Se Rb Rb Se Se Nd Nd Se Se Rb Rb Se Se Nd Nd Se Se Rb Rb Se Se Nd Nd Se Se Rb Rb Se Se Nd Nd Se Se Rb Ta N Ta N Ta N Ta N Ta N Ta N Ta N Ta N Ta N Ta N Ta N Ta N Ta N Ta N Ta N Ta N Ta N Ta N Ta N Ta N Ta N Ta N Ta N Ta N Ta N Ta N Ta N Ta N Ta N Ta N Ta N Ta N Ta N Ta N Ta N Ta N Ta N Ta N Ta N Ta N Ta N Ta N Ta N Ta N Ta N Ta N Ta N Ta N Ta N Ta N Ta N Ta N Ta N Ta N Ta N Ta N Ta N Ta N Ta N Ta N", "substrate_atoms": 72, "positions_from_the_learned_potential_A": [[-8.72, -7.54, 6.55], [-2.18, -8.78, 8.62], [-8.69, -5.02, 8.59], [-6.5, -6.26, 10.24], [-2.19, -6.28, 10.26], [-8.69, -7.52, 11.91], [-4.34, -7.52, 11.91], [-8.69, -5.02, 14.26], [-2.17, -8.78, 14.26], [-2.17, -6.27, 16.61], [-6.52, -6.27, 16.61], [-4.34, -7.52, 18.22], [-8.69, -7.52, 18.22], [-8.69, -5.02, 19.83], [-2.17, -8.78, 19.83], [-6.52, -6.27, 22.18], [-2.17, -6.27, 22.18], [-8.71, -7.54, 24.46], [-4.32, -7.52, 24.47], [-2.19, -8.79, 26.19], [-8.67, -5.0, 26.1], [-6.5, -6.26, 27.7], [-2.16, -6.26, 27.76], [-8.59, -7.41, 29.85], [-4.37, -0.02, 6.55], [-6.52, -1.26, 8.62], [-6.52, -8.78, 8.59], [-4.33, -10.02, 10.24], [-8.71, -10.04, 10.26], [-4.34, -0.0, 11.91], [-8.69, -0.0, 11.91], [-6.52, -8.78, 14.26], [-6.52, -1.25, 14.26], [-8.69, -10.03, 16.61], [-4.34, -10.03, 16.61], [-8.69, -0.0, 18.22], [-4.34, -0.0, 18.22], [-6.52, -8.78, 19.83], [-6.52, -1.25, 19.83], [-4.34, -10.03, 22.18], [-8.69, -10.03, 22.18], [-4.38, -0.01, 24.47], [-10.85, -11.27, 24.47], [-6.55, -1.26, 26.21], [-6.5, -8.77, 26.11], [-4.36, -10.04, 27.71], [-8.67, -10.01, 27.8], [-6.42, -11.27, 29.87], [-2.2, -3.78, 6.55], [-4.35, -5.02, 8.62], [-2.18, -1.25, 8.59], [-8.67, -2.5, 10.24], [-4.36, -2.52, 10.26], [-2.17, -3.76, 11.91], [-6.52, -3.76, 11.91], [-2.17, -1.25, 14.26], [-4.34, -5.02, 14.26], [-4.34, -2.51, 16.61], [-8.69, -2.51, 16.61], [-6.52, -3.76, 18.22], [-2.17, -3.76, 18.22], [-2.17, -1.25, 19.83], [-4.34, -5.02, 19.83], [-8.69, -2.51, 22.18], [-4.34, -2.51, 22.18], [-2.19, -3.77, 24.45], [-6.5, -3.73, 24.47], [-4.36, -5.02, 26.16], [-2.17, -1.25, 26.11], [-8.73, -2.53, 27.73], [-4.35, -2.49, 27.77], [-2.23, -3.79, 29.85], [-7.57, -10.78, 44.3], [-9.74, -10.78, 44.65], [-9.73, -10.6, 42.38], [-7.56, -10.6, 42.15], [-7.58, -10.74, 39.97], [-9.75, -10.77, 40.13], [-9.75, -10.37, 37.97], [-7.58, -10.56, 37.72], [-7.57, -10.6, 35.5], [-9.75, -10.39, 35.75], [-9.79, -10.59, 33.59], [-7.58, -10.48, 33.17], [-7.57, -6.27, 44.3], [-9.74, -6.26, 44.65], [-9.73, -6.09, 42.38], [-7.56, -6.08, 42.15], [-7.58, -6.23, 39.97], [-9.75, -6.25, 40.13], [-9.71, -5.91, 37.98], [-7.54, -5.97, 37.74], [-7.54, -6.04, 35.51], [-9.71, -5.98, 35.75], [-9.7, -5.82, 33.58], [-7.59, -5.96, 33.22], [-5.4, -8.53, 44.3], [-7.57, -8.52, 44.65], [-7.56, -8.34, 42.38], [-5.39, -8.34, 42.15], [-5.41, -8.48, 39.97], [-7.58, -8.51, 40.13], [-7.58, -8.3, 37.97], [-5.41, -8.11, 37.73], [-5.4, -8.17, 35.51], [-7.58, -8.32, 35.75], [-7.64, -8.33, 33.6], [-5.41, -8.2, 33.22], [-3.23, -10.78, 44.3], [-5.4, -10.78, 44.65], [-5.39, -10.6, 42.38], [-3.22, -10.6, 42.15], [-3.24, -10.74, 39.97], [-5.41, -10.77, 40.13], [-5.41, -10.37, 37.97], [-3.24, -10.58, 37.74], [-3.24, -10.64, 35.53], [-5.4, -10.42, 35.75], [-5.37, -10.35, 33.6], [-3.24, -10.45, 33.32], [-5.4, -4.01, 44.3], [-7.57, -4.01, 44.65], [-7.56, -3.83, 42.38], [-5.39, -3.82, 42.15], [-5.41, -3.97, 39.97], [-7.58, -4.0, 40.13], [-7.64, -3.65, 37.97], [-5.48, -3.71, 37.71], [-5.45, -3.79, 35.5], [-7.62, -3.71, 35.73], [-7.55, -3.6, 33.58], [-5.42, -3.69, 33.27], [-3.23, -6.27, 44.3], [-5.4, -6.26, 44.65], [-5.39, -6.09, 42.38], [-3.22, -6.08, 42.15], [-3.24, -6.23, 39.97], [-5.41, -6.25, 40.13], [-5.37, -5.9, 37.98], [-3.2, -5.98, 37.74], [-3.2, -6.07, 35.51], [-5.36, -5.96, 35.75], [-5.47, -6.04, 33.58], [-3.24, -5.93, 33.19], [-9.75, -8.53, 44.3], [-3.23, -8.52, 44.65], [-3.21, -8.34, 42.38], [-9.73, -8.34, 42.15], [-9.75, -8.48, 39.97], [-3.24, -8.51, 40.13], [-3.23, -8.31, 37.97], [-9.75, -8.11, 37.73], [-9.75, -8.18, 35.51], [-3.24, -8.38, 35.74], [-3.18, -8.08, 33.59], [-9.75, -8.22, 33.26], [-3.23, -1.75, 44.3], [-5.4, -1.75, 44.65], [-5.39, -1.57, 42.38], [-3.22, -1.57, 42.15], [-3.24, -1.71, 39.97], [-5.41, -1.74, 40.13], [-5.39, -1.53, 37.97], [-3.23, -1.35, 37.73], [-3.23, -1.41, 35.5], [-5.42, -1.58, 35.75], [-5.35, -1.35, 33.58], [-3.25, -1.44, 33.19], [-1.06, -4.01, 44.3], [-3.23, -4.01, 44.65], [-3.21, -3.83, 42.38], [-1.04, -3.82, 42.15], [-1.07, -3.97, 39.97], [-3.24, -4.0, 40.13], [-3.29, -3.65, 37.97], [-1.13, -3.73, 37.69], [-1.09, -3.77, 35.47], [-3.28, -3.72, 35.73], [-3.3, -3.78, 33.59], [-1.08, -3.69, 33.14], [-7.57, -1.75, 44.3], [-1.06, -1.75, 44.65], [-1.04, -1.57, 42.38], [-7.56, -1.57, 42.15], [-7.58, -1.71, 39.97], [-1.07, -1.74, 40.13], [-1.05, -1.54, 37.97], [-7.57, -1.35, 37.74], [-7.59, -1.4, 35.52], [-1.06, -1.57, 35.75], [-1.14, -1.57, 33.58], [-7.59, -1.45, 33.22]], "relaxed_positions_A": [[-8.72, -7.54, 6.55], [-2.18, -8.78, 8.62], [-8.69, -5.02, 8.59], [-6.5, -6.26, 10.24], [-2.19, -6.28, 10.26], [-8.69, -7.52, 11.91], [-4.34, -7.52, 11.91], [-8.69, -5.02, 14.26], [-2.17, -8.78, 14.26], [-2.17, -6.27, 16.61], [-6.52, -6.27, 16.61], [-4.34, -7.52, 18.22], [-8.69, -7.52, 18.22], [-8.69, -5.02, 19.83], [-2.17, -8.78, 19.83], [-6.52, -6.27, 22.18], [-2.17, -6.27, 22.18], [-8.7, -7.53, 24.53], [-4.34, -7.53, 24.52], [-2.19, -8.79, 26.15], [-8.67, -5.01, 26.13], [-6.52, -6.27, 27.75], [-2.18, -6.28, 27.74], [-8.71, -7.5, 29.79], [-4.37, -0.02, 6.55], [-6.52, -1.26, 8.62], [-6.52, -8.78, 8.59], [-4.33, -10.02, 10.24], [-8.71, -10.04, 10.26], [-4.34, 0.0, 11.91], [-8.69, 0.0, 11.91], [-6.52, -8.78, 14.26], [-6.52, -1.25, 14.26], [-8.69, -10.03, 16.61], [-4.34, -10.03, 16.61], [-8.69, 0.0, 18.22], [-4.34, 0.0, 18.22], [-6.52, -8.78, 19.83], [-6.52, -1.25, 19.83], [-4.34, -10.03, 22.18], [-8.69, -10.03, 22.18], [-4.36, -0.0, 24.53], [-10.85, -11.28, 24.52], [-6.54, -1.27, 26.15], [-6.5, -8.77, 26.14], [-4.34, -10.03, 27.74], [-8.7, -10.03, 27.75], [-6.5, -11.32, 29.71], [-2.2, -3.78, 6.55], [-4.35, -5.02, 8.62], [-2.18, -1.25, 8.59], [-8.67, -2.5, 10.24], [-4.36, -2.52, 10.26], [-2.17, -3.76, 11.91], [-6.52, -3.76, 11.91], [-2.17, -1.25, 14.26], [-4.34, -5.02, 14.26], [-4.34, -2.51, 16.61], [-8.69, -2.51, 16.61], [-6.52, -3.76, 18.22], [-2.17, -3.76, 18.22], [-2.17, -1.25, 19.83], [-4.34, -5.02, 19.83], [-8.69, -2.51, 22.18], [-4.34, -2.51, 22.18], [-2.18, -3.78, 24.52], [-6.51, -3.76, 24.52], [-4.37, -5.04, 26.15], [-2.16, -1.25, 26.11], [-8.69, -2.5, 27.73], [-4.36, -2.52, 27.71], [-2.18, -3.76, 29.72], [-7.52, -10.81, 43.81], [-9.69, -10.8, 44.15], [-9.68, -10.62, 41.89], [-7.51, -10.62, 41.66], [-7.53, -10.76, 39.47], [-9.7, -10.79, 39.64], [-9.67, -10.34, 37.49], [-7.52, -10.41, 37.22], [-7.51, -10.53, 35.04], [-9.68, -10.32, 35.25], [-9.64, -10.6, 33.13], [-7.51, -10.62, 32.59], [-7.52, -6.29, 43.81], [-9.69, -6.29, 44.15], [-9.68, -6.11, 41.89], [-7.51, -6.11, 41.66], [-7.53, -6.25, 39.47], [-9.7, -6.28, 39.64], [-9.71, -5.8, 37.51], [-7.52, -5.91, 37.28], [-7.55, -6.13, 35.1], [-9.72, -5.87, 35.28], [-9.66, -5.76, 33.16], [-7.51, -5.93, 32.86], [-5.35, -8.55, 43.81], [-7.52, -8.54, 44.15], [-7.51, -8.37, 41.89], [-5.34, -8.36, 41.66], [-5.36, -8.51, 39.47], [-7.53, -8.53, 39.64], [-7.52, -8.18, 37.48], [-5.35, -8.07, 37.29], [-5.33, -8.13, 35.1], [-7.51, -8.3, 35.24], [-7.46, -8.51, 33.13], [-5.33, -8.27, 32.88], [-3.18, -10.81, 43.81], [-5.35, -10.8, 44.15], [-5.33, -10.62, 41.89], [-3.16, -10.62, 41.66], [-3.19, -10.76, 39.47], [-5.36, -10.79, 39.64], [-5.36, -10.33, 37.49], [-3.17, -10.44, 37.32], [-3.14, -10.65, 35.15], [-5.31, -10.37, 35.25], [-5.37, -10.6, 33.15], [-3.16, -10.42, 33.02], [-5.35, -4.03, 43.81], [-7.52, -4.03, 44.15], [-7.51, -3.85, 41.89], [-5.34, -3.85, 41.66], [-5.36, -3.99, 39.47], [-7.53, -4.02, 39.64], [-7.51, -3.61, 37.49], [-5.34, -3.59, 37.25], [-5.35, -3.73, 35.03], [-7.52, -3.64, 35.23], [-7.53, -3.64, 33.14], [-5.35, -3.62, 32.69], [-3.18, -6.29, 43.81], [-5.35, -6.29, 44.15], [-5.33, -6.11, 41.89], [-3.16, -6.11, 41.66], [-3.19, -6.25, 39.47], [-5.36, -6.28, 39.64], [-5.33, -5.8, 37.51], [-3.18, -5.9, 37.27], [-3.18, -6.15, 35.06], [-5.36, -5.91, 35.27], [-5.38, -5.73, 33.15], [-3.18, -5.88, 32.78], [-9.69, -8.55, 43.81], [-3.18, -8.54, 44.15], [-3.16, -8.37, 41.89], [-9.68, -8.36, 41.66], [-9.7, -8.51, 39.47], [-3.19, -8.53, 39.64], [-3.18, -8.16, 37.49], [-9.7, -8.08, 37.3], [-9.67, -8.07, 35.1], [-3.15, -8.39, 35.24], [-3.21, -8.09, 33.15], [-9.69, -8.27, 32.93], [-3.18, -1.78, 43.81], [-5.35, -1.77, 44.15], [-5.33, -1.6, 41.89], [-3.16, -1.59, 41.66], [-3.19, -1.74, 39.47], [-5.36, -1.76, 39.64], [-5.34, -1.35, 37.5], [-3.17, -1.33, 37.26], [-3.17, -1.37, 35.05], [-5.35, -1.47, 35.22], [-5.34, -1.46, 33.11], [-3.15, -1.49, 32.69], [-1.01, -4.03, 43.81], [-3.18, -4.03, 44.15], [-3.16, -3.85, 41.89], [-0.99, -3.85, 41.66], [-1.01, -3.99, 39.47], [-3.19, -4.02, 39.64], [-3.17, -3.61, 37.49], [-0.99, -3.61, 37.23], [-1.0, -3.7, 35.02], [-3.18, -3.68, 35.23], [-3.18, -3.66, 33.16], [-1.0, -3.69, 32.59], [-7.52, -1.78, 43.81], [-1.0, -1.77, 44.15], [-0.99, -1.6, 41.89], [-7.51, -1.59, 41.66], [-7.53, -1.74, 39.47], [-1.01, -1.76, 39.64], [-0.99, -1.4, 37.49], [-7.51, -1.34, 37.28], [-7.54, -1.33, 35.07], [-1.01, -1.54, 35.25], [-1.0, -1.62, 33.13], [-7.53, -1.48, 32.75]], "largest_force_eV_per_A": 0.077}, "notes_on_the_results": {"warnings": ["RbNdSe₂'s bare levels, and so the dipole, are those of its partly filled plane, and may be far from a real surface's. So may the line-up, where the crystals hardly bond.", "The Fermi level has reached r²SCAN's own valence band, whose carriers hold it back, so the barriers are less sure. The edges are read just behind the relaxed atoms."]}, "run_times": ["structure search with the learned potential PET-MAD and D3 (192 atoms): 258 s on 16 vCPUs (Intel Xeon).", "r²SCAN+rVV10 potentials and edges of a bulk crystal in our DFT code (4 atoms): 5 s on 16 vCPUs (AMD EPYC).", "HSE06 band edges of a bulk crystal in our DFT code (4 atoms): 32 s on 16 vCPUs (AMD EPYC).", "r²SCAN+rVV10 relaxation of a slab in our DFT code, 4 runs (72 to 192 atoms): 177 to 3,627 s each on 16 vCPUs (AMD EPYC, Intel Xeon).", "r²SCAN+rVV10 single point of a slab in our DFT code (192 atoms): 412 s on 60 vCPUs (Intel Xeon).", "r²SCAN+rVV10 single point of a slab in our DFT code, 2 runs (72 to 120 atoms): 134 to 184 s each on 16 vCPUs (AMD EPYC)."]}